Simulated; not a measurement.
{"title": "Ordered monolayers of R–SH (R = pentafluorophenyl) on bare RuAl(110)", "method": "Plane-wave PAW DFT in VASP 6.6.1, at 0 K with no vibrations. rev-vdW-DF2 relaxed the structures, and r²SCAN+rVV10, optB88-vdW and BEEF-vdW are single points on those. The three vdW-DFs use VASP's recommended PAW datasets at 500 eV, and r²SCAN+rVV10 harder ones at 600 eV. The single points have real-space projectors, a dipole correction and on a metal a finer mesh of k-points than the relaxations. Smearing is Gaussian, of 0.15 eV on a metal and otherwise 0.03, and energies are extrapolated to none. At each density, rigid molecules with extended chains were packed from random starts, the learned potential PET-MAD-S with D3 relaxed and varied the best of those, and DFT relaxed the lowest few. The free molecule is the lowest of up to four conformers, with its chain extended. Further searches started with a ring lying flat on the face, and at each density also with an upright molecule beside it. That one had to stay bound to the face.", "known_errors": "This kind of calculation missed our marks against measured monolayers, each of which was compared at its measured density, or else at the one with the lowest energy per molecule. For 33 layers the change of work function was off by 0.5 to 0.6 eV (69 to 87%, by the functional), mostly too negative, which is about as poor as guessing one value. Only 8 of those were measured from a clean face, and there rev-vdW-DF2 was off by 0.4 eV (56%). The tilts of 22 were off by 23° (109%), mostly too large. The thicknesses of 13 were off by 18%, and the densities of 18 by 19%, both mostly too small. The energies are unchecked. A second, harder search of 55 random layers found a packing over 0.1 eV lower for 3 of them, by up to 0.3 eV (16%). It moved their changes of work function, which depend strongly on the packing, by about 0.14 eV (12%) on average, and by up to 1.6 eV. Finer k-points moved 16 layers' energies by at most 0.02 eV (0.3% on average). The layer is a perfect crystal with at most three molecules in its cell, on a flat face. So small a cell can space the heads unevenly, which overstates a layer's crowding. A real layer has disordered chains, domains and pinholes, and may rebuild the face, as thiolates do on Cu, Ag and Au by binding adatoms. The search started from the stated form of the head, with acidic protons free to move, so another form may be lower. No barrier to forming the layer, or to its falling apart, was calculated. The energies leave out the entropy that a gas loses on binding, and any solvent, so they don't by themselves say which density forms. ", "face": {"name": "bare RuAl(110)", "made": "The slab was cut from the bulk crystal, with 4 atomic layers. The lowest 2 are held at the bulk's places. It keeps the lattice constants of r²SCAN+rVV10, and was relaxed again in each layer's own cell.", "caveat": "In r²SCAN+rVV10 this slab is slightly lower with weak magnetic moments, which may be an artefact of the functional."}, "molecule": {"formula": "C₆HF₅S", "smiles": "Sc1c(F)c(F)c(F)c(F)c1F", "R": "pentafluorophenyl"}, "equation": "R–SH → RS* + ½ H₂", "notation": "* marks what is on the face, and a negative energy is downhill from the clean face and the gas. A tilt is from the face's normal, and the thickness runs from the clean face's highest atom to each molecule's highest, both other than H, and is averaged over the cell's molecules. The change of work function is that of the vacuum level over the face, against that under the slab.", "layers": [{"molecules_per_nm²": 3.99, "area_per_molecule_Å²": 25.1, "molecules_in_the_cell": 2, "k_points": "6×6", "energy_of_the_equation_per_molecule_eV": {"rev-vdW-DF2": -2.17, "r²SCAN+rVV10": -2.44, "optB88-vdW": -2.3, "BEEF-vdW": -1.78}, "energy_per_area_in_rev-vdW-DF2_eV_per_nm²": -8.7, "change_of_work_function_eV": {"rev-vdW-DF2": 0.33, "r²SCAN+rVV10": 0.26, "optB88-vdW": 0.4, "BEEF-vdW": 0.5}, "work_function_of_the_clean_slab_eV": {"rev-vdW-DF2": 4.94, "r²SCAN+rVV10": 4.82, "optB88-vdW": 4.92, "BEEF-vdW": 4.92}, "tilt_of_each_tail_degrees": [28, 27], "thickness_Å": 7.0, "each_molecule's_bonds_to_the_face_Å": ["S–Ru 2.31, S–Ru 2.32", "S–Ru 2.31, S–Ru 2.32"], "packings_relaxed_with_the_potential": 74, "DFT's_other_packings_above_it_eV_per_molecule": [0.0], "doubts": ["Some of these results are doubtful; see the notes after them."], "notes_on_the_results": {"doubts": ["Another packing fell 0.27 eV a molecule lower in rev-vdW-DF2, as its C–F bond parted, so this layer may not last."]}}, {"molecules_per_nm²": 3.19, "area_per_molecule_Å²": 31.3, "molecules_in_the_cell": 2, "k_points": "5×6", "energy_of_the_equation_per_molecule_eV": {"rev-vdW-DF2": -2.24, "r²SCAN+rVV10": -2.46, "optB88-vdW": -2.34, "BEEF-vdW": -1.86}, "energy_per_area_in_rev-vdW-DF2_eV_per_nm²": -7.1, "change_of_work_function_eV": {"rev-vdW-DF2": 0.26, "r²SCAN+rVV10": 0.21, "optB88-vdW": 0.31, "BEEF-vdW": 0.41}, "work_function_of_the_clean_slab_eV": {"rev-vdW-DF2": 4.95, "r²SCAN+rVV10": 4.82, "optB88-vdW": 4.92, "BEEF-vdW": 4.91}, "tilt_of_each_tail_degrees": [43, 38], "thickness_Å": 6.3, "each_molecule's_bonds_to_the_face_Å": ["S–Ru 2.34, S–Ru 2.34", "S–Ru 2.33, S–Ru 2.35"], "packings_relaxed_with_the_potential": 66, "DFT's_other_packings_above_it_eV_per_molecule": [0.02, 0.04, 0.19]}, {"molecules_per_nm²": 2.66, "area_per_molecule_Å²": 37.6, "molecules_in_the_cell": 2, "k_points": "4×6", "energy_of_the_equation_per_molecule_eV": {"rev-vdW-DF2": -2.53, "r²SCAN+rVV10": -2.76, "optB88-vdW": -2.47, "BEEF-vdW": -1.79}, "energy_per_area_in_rev-vdW-DF2_eV_per_nm²": -6.7, "change_of_work_function_eV": {"rev-vdW-DF2": 0.49, "r²SCAN+rVV10": 0.47, "optB88-vdW": 0.56, "BEEF-vdW": 0.65}, "work_function_of_the_clean_slab_eV": {"rev-vdW-DF2": 4.93, "r²SCAN+rVV10": 4.81, "optB88-vdW": 4.92, "BEEF-vdW": 4.91}, "tilt_of_each_tail_degrees": [93, 34], "thickness_Å": 4.9, "each_molecule's_bonds_to_the_face_Å": ["C–Ru 2.13, C–Ru 2.16, C–Ru 2.23, C–Ru 2.23, S–Ru 2.28, S–Ru 2.40, S–Al 2.61", "S–Ru 2.29, S–Ru 2.31"], "packings_relaxed_with_the_potential": 50, "doubts": ["Some of these results are doubtful; see the notes after them."], "notes_on_the_results": {"doubts": ["A ring has leant over, and binds the metal through its own carbons, so its values are unlike an upright layer's, which in BEEF-vdW is often the lower.", "Another packing fell 1.14 eV a molecule lower in rev-vdW-DF2, as its C–F bond parted, so this layer may not last."]}}], "between_the_densities": {"molecules_per_nm²_with_the_lowest_energy_per_molecule": {"rev-vdW-DF2": 2.66, "r²SCAN+rVV10": 2.66, "optB88-vdW": 2.66, "BEEF-vdW": 3.19}, "one_density_is_within_0.05_eV_of_the_lowest_in_every_method": false, "energy_of_each_added_molecule_eV": {"from 2.66 to 3.19 per nm²": {"rev-vdW-DF2": -0.8, "r²SCAN+rVV10": -1.0, "optB88-vdW": -1.7, "BEEF-vdW": -2.2}, "from 3.19 to 3.99 per nm²": {"rev-vdW-DF2": -1.9, "r²SCAN+rVV10": -2.4, "optB88-vdW": -2.1, "BEEF-vdW": -1.5}}, "note": "An added molecule's energy is a small difference between two layers, which magnifies their errors several times."}, "structure_of_one_layer": {"molecules_per_nm²": 3.99, "cell_Å": [[-5.954, 4.21, 0.0], [-5.954, -4.21, 0.0], [0.0, 0.0, 30.0]], "atoms_Å": ["Ru -5.95 2.10 1.00 held", "Al -4.47 0.00 1.00 held", "Ru -5.95 0.00 3.10 held", "Al -4.47 2.10 3.10 held", "Ru -5.94 2.09 5.21", "Al -10.42 -0.01 5.18", "Ru -5.95 -4.19 7.43", "Al -4.47 -2.09 7.37", "Ru -2.98 2.10 1.00 held", "Al -1.49 0.00 1.00 held", "Ru -2.98 0.00 3.10 held", "Al -7.44 -2.10 3.10 held", "Ru -2.99 2.10 5.21", "Al -7.44 -0.01 5.24", "Ru -8.95 0.03 7.42", "Al -7.44 2.11 7.19", "Ru -5.95 -2.10 1.00 held", "Al -10.42 0.00 1.00 held", "Ru 0.00 0.00 3.10 held", "Al -4.47 -2.10 3.10 held", "Ru -5.94 -2.12 5.21", "Al -4.46 -0.01 5.18", "Ru -5.94 0.02 7.43", "Al -4.47 2.13 7.36", "Ru -2.98 -2.10 1.00 held", "Al -7.44 0.00 1.00 held", "Ru -8.93 0.00 3.10 held", "Al -7.44 2.10 3.10 held", "Ru -2.99 -2.11 5.21", "Al -1.49 -0.01 5.24", "Ru -3.00 0.04 7.42", "Al -7.44 -2.10 7.19", "S -7.46 -0.13 9.18", "C -7.27 0.90 10.63", "C -8.26 1.74 11.16", "F -9.41 1.95 10.49", "C -8.09 2.38 12.38", "F -9.02 3.24 12.85", "C -6.93 2.17 13.13", "F -6.77 2.79 14.31", "C -5.95 1.31 12.65", "F -4.85 1.06 13.39", "C -6.12 0.70 11.41", "F -5.17 -0.17 10.99", "S -7.46 4.08 9.18", "C -7.26 5.11 10.63", "C -6.12 4.91 11.41", "F -5.17 4.04 11.00", "C -5.95 5.52 12.65", "F -4.85 5.28 13.39", "C -6.94 6.37 13.14", "F -6.78 6.99 14.32", "C -8.09 6.59 12.39", "F -9.03 7.44 12.85", "C -8.25 5.95 11.16", "F -9.41 6.16 10.50"]}, "run_times": ["rev-vdW-DF2 relaxation of a molecule in VASP, with the learned potential PET-MAD-S choosing the steps (13 atoms): 239 s on 32 vCPUs (AMD EPYC).", "single points of a molecule in VASP, in rev-vdW-DF2, optB88-vdW, BEEF-vdW (13 atoms): 351 s on 32 vCPUs (AMD EPYC).", "single points of a molecule in VASP, in r²SCAN+rVV10 (13 atoms): 213 s on 32 vCPUs (AMD EPYC).", "rev-vdW-DF2 relaxation of a molecule in VASP, with the learned potential PET-MAD-S choosing the steps (2 atoms): 160 s on 8 vCPUs (AMD EPYC).", "single points of a molecule in VASP, in rev-vdW-DF2, optB88-vdW, BEEF-vdW (2 atoms): 206 s on 8 vCPUs (AMD EPYC).", "single points of a molecule in VASP, in r²SCAN+rVV10 (2 atoms): 183 s on 8 vCPUs (AMD EPYC).", "search over packings with the learned potential PET-MAD-S and D3, 5 runs (56 to 72 atoms): 222 to 552 s each on 32 vCPUs (AMD EPYC, Intel Xeon).", "rev-vdW-DF2 relaxation in VASP, with the learned potential PET-MAD-S choosing the steps, 9 runs (56 to 72 atoms): 632 to 3,391 s each on 32 vCPUs (AMD EPYC, Intel Xeon).", "rev-vdW-DF2 relaxation in VASP, with the learned potential PET-MAD-S choosing the steps, 13 runs (24 to 48 atoms): 639 to 4,589 s each on 16 vCPUs (AMD EPYC, Intel Xeon).", "single points in VASP, in rev-vdW-DF2, optB88-vdW, BEEF-vdW, 5 runs (56 to 72 atoms): 2,409 to 20,025 s each on 32 vCPUs (AMD EPYC, Intel Xeon).", "single points in VASP, in rev-vdW-DF2, optB88-vdW, BEEF-vdW, 7 runs (24 to 48 atoms): 1,468 to 3,586 s each on 16 vCPUs (AMD EPYC).", "single points in VASP, in r²SCAN+rVV10, 6 runs (32 to 72 atoms): 1,733 to 6,089 s each on 32 vCPUs (AMD EPYC, Intel Xeon).", "single points in VASP, in rev-vdW-DF2, with spin, 3 runs (56 to 72 atoms): 501 to 775 s each on 32 vCPUs (AMD EPYC, Intel Xeon).", "search over packings with the learned potential PET-MAD-S and D3, 2 runs (36 atoms): 168 to 173 s each on 16 vCPUs (AMD EPYC)."]}